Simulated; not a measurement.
{"formula": "La4Pd12Al", "space_group": "Im-3m", "property": "orbital make-up of the electronic states", "method": {"name": "r²SCAN, with Löwdin's projections of the states", "program": "our DFT code", "known_error": "In our tests on 61 crystals, our DFT code and VASP agreed within 0.05 eV on a centre and 1 point on a share nine times in ten, but another choice of orbitals often changes a share by 10 to 60% of itself, and typically moves a centre by 0.1 eV, or by 0.3 for an early metal's d and 0.7 for a metal's p."}, "notes": ["Our DFT code projects the states on free atoms' orbitals, made orthogonal by Löwdin's method, and our own script averages over energy, so counts and shares are approximate.", "A shell's centre is the mean energy of the middle 80% of its filled states, over all its element's atoms, and its marks are the means around their 10% and 90% points. Its count includes its share of the bonds, so a formally empty shell has one too.", "Energies are from the Fermi level, and states are counted down to −12 eV, or −17 for La 5d and Al 3p. A shell may have gaps between its marks, so its centre is a mean and needn't be a level. Weight in a distant band can pull a mark far out, and the centre too.", "Densities of states are of both spins, and are converged to about 5%, except beside narrow peaks and in dips. Those at the Fermi level are averaged over about 0.1 eV, so beside a steep edge they take in its tail.", "The rest of the states lies in shells that aren't named, such as most elements' outer s, or in no orbital, as between the atoms. Most metals' empty p shells aren't projected on, so their neighbours' counts and shares take in part of that weight.", "The d shell of La is wide enough to take in part of the neighbours' states, so its weight in the filled states and at the Fermi level can be too high.", "The f shell of La is empty in the free atom, so its count is mixed in from other states, and its weight in the filled states and at the Fermi level depends much on the projection."], "structure": {"cell": {"a": 8.597}, "sites": [["La", "8c", 0.25, 0.25, 0.25], ["Pd", "12d", 0.25, 0, 0.5], ["Pd", "12e", 0.2871, 0, 0], ["Al", "2a", 0, 0, 0]], "relaxed_in": "r²SCAN", "starting_structure": "a guess, made by putting other elements into another crystal's structure, and relaxing or resizing it with learned potentials"}, "values": {"filled_shells": {"La 5d": {"electrons_per_atom": 2.0, "centre_eV": -3.35, "lower_mark_eV": -5.0, "upper_mark_eV": -1.0}, "La 4f": {"electrons_per_atom": 0.2, "centre_eV": -2.94, "lower_mark_eV": -4.5, "upper_mark_eV": -1.1}, "Pd 4d": {"electrons_per_atom": 9.3, "centre_eV": -3.33, "lower_mark_eV": -4.7, "upper_mark_eV": -1.9}, "Al 3p": {"electrons_per_atom": 2.1, "centre_eV": -3.19, "lower_mark_eV": -5.2, "upper_mark_eV": -0.6}}, "states_at_the_fermi_level_per_eV_per_atom": 0.22, "mean_states_per_eV_per_atom_in_ranges_from_the_fermi_level": {"−1.5 to 0 eV": 0.3, "−0.3 to 0 eV": 0.18, "0 to 0.3 eV": 0.26, "0 to 1.5 eV": 0.53}, "shares_at_the_fermi_level_percent": {"Pd 4d": 26, "Al 3p": 21, "La 5d": 18, "La 4f": 4, "the rest": 32}, "states_at_the_fermi_level_per_eV_per_atom_of_its_element": {"La 5d": 0.16, "La 4f": 0.035, "Pd 4d": 0.081, "Al 3p": 0.77}}, "ground_state": {"method": "r²SCAN", "program": "our DFT code", "energy_above_hull_meV_per_atom": 0, "magnetic_order": "none"}, "notes_on_the_results": {"notes": ["Within 1.5 eV of the Fermi level the density of states, per eV and atom and averaged over about 0.1 eV, is highest (1.06) at the lower end of that range. Within 1.5 eV of the Fermi level it is lowest (0.10) at −0.35 eV."]}, "run_times": {"this_property": ["Our DFT code, r²SCAN single point with density of states (17 atoms, 6×6×6 k-mesh, 11×11×11 k-mesh for the density of states): 23 s on 16 vCPUs (AMD EPYC)."]}}